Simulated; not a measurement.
{"material": "P6₃/mmc AuSn(10-11) on P4/nmm BaHfN₂(001)", "family": "metals on semiconductors and insulators", "design": {"substrate": "BaHfN2", "film": "AuSn", "fit": 1}, "method": "One abrupt interface between two stoichiometric slabs in vacuum, at 0 K, with the film strained to the substrate. Indices are on the axes of each space group's standard setting. Each crystal was relaxed beforehand in r²SCAN+rVV10 in VASP. The learned potential PET-MAD ranked its faces and endings, and with D3 chose the arrangement, and but for magnetic metals and some other magnets set the film's thinning and inner displacements and each slab's far face, which DFT holds as they are. r²SCAN+rVV10 in our DFT code (PAW, 480 eV, dipole correction) relaxed up to 6 Å on each side of the interface, and the same atoms of each slab alone, for up to three pairs of endings. The values are those of the pair with the highest work of separation less the cost of its two cuts, which is the potential's less what the bare slabs gain in DFT. That pair's bare film is then compared, by its shape, with a table, made once beforehand, of the substrates that this library's calculations relaxed for the same cut of its face. Here the most like of them lies clearly above the lowest in a cell that tiles this one, of those with no more paired anions. So the film is also started from that lowest slab, strained to fit, and relaxed and run in the same way as the search's. It ends 0.12 J/m² lower, so the work of separation, the film's bare levels and the dipole are that film's. Band edges are those of the unstrained bulk crystals in HSE06, plus any spin–orbit shift, lined up by the atoms' potentials in each slab's middle, and followed to the interface along any field there. The spin–orbit shifts of BaHfN₂ are from r²SCAN in VASP.", "check_against_measurements": {"summary": "The barriers were compared with published measurements on 249 pairs, whatever face was measured and with a pair's two barriers related by its measured gap, and were 0.45 eV off for electrons and 0.53 for holes (root mean square), with the largest misses on wide gaps. Their differences between two substrates under one metal beat predicting none, though for electrons only narrowly without the gaps of over 5 eV, but those between two metals on one substrate didn't: they were 0.44 eV off against 0.38, though 70% of those measured at 0.2 eV or more had the right sign. The works were compared with those of 62 pairs, mostly from liquid drops on ceramics or glass and then raised by 28% (the median by which the solid metals' calculated surface energies exceed their liquids' measured surface tensions), and were 0.76 J/m² too high on average, most of all on nitrides, SiC and diamond, and their differences were worse than predicting none (1.04 against 0.54 J/m²). The dipole is unchecked. Where two metals' barriers were calculated to differ by 0.65 eV or more, the measured difference was typically a third of that, so a ranking of metals is the calculation's, and may not hold in real contacts. The 25 electron barriers that were calculated at 0.6 eV or less, with 1.5 eV or more for holes, were 0.5 eV too low on average. About a fifth of the library was added after this comparison: most of its magnets, ordered alloys and semimetals, every crystal of over 24 atoms, and those with Pr, Nd or a noble gas. Eleven electron barriers with those metals, seven of them Cr's, were then 0.77 eV off, or 0.43 without Cr on BN, which was 2.2 eV too low. Three more were stopped unfinished.", "properties": {"electron barrier": {"bar": "missed, with an error in a change of substrate of 0.63 eV, against a bar of 0.40 and 1.31 for predicting no change", "least_change_taken_as_resolved": "0.65 eV"}, "hole barrier": {"bar": "missed, with an error in a change of substrate of 0.80 eV, against a bar of 0.40 and 1.71 for predicting no change", "least_change_taken_as_resolved": "0.8 eV"}}, "failed": {"a barrier's change between two metals on one substrate": "an error of 0.44 eV, against a bar of 0.40 and 0.38 for predicting no change", "work of separation": "an error in a change of 1.04 J/m², against a bar of 0.45 and 0.54 for predicting no change"}}, "known_limit": "Against measurements of liquid metals on crystals with a gap, this method's works of separation did worse than predicting no change. They are those of ideal, clean faces, and can be many times the measured ones, above all on diamond, SiC and nitrides.", "warnings": ["Nothing tests how far the two crystals would react in time, or whether this interface could be grown. Other faces, endings or oxygen contents can give very different values."], "caution": "Some of these results are doubtful; see the notes after them.", "substrate": {"formula": "BaHfN2", "space_group": "P4/nmm", "lattice_lengths_A": [4.123, 4.123, 8.356], "face": "(001)", "cells_in_the_ending": 1, "outer_planes_before_relaxing": "BaN, Hf at 2.2 Å, N₂ at 2.9 Å", "on_the_relaxed_bare_face": "each element's outermost atom lies at a depth of 0.0 Å for Ba, 0.3 Å for N and 2.2 Å for Hf", "hse06_gap_eV": 2.14, "r2scan_rvv10_gap_without_spin_orbit_coupling_eV": 1.6, "spin_orbit_coupling_included": true, "bare_ionisation_energy_eV": 2.55, "bare_electron_affinity_eV": 0.41}, "film": {"formula": "AuSn", "space_group": "P6_3/mmc", "lattice_lengths_A": [4.334, 4.334, 5.586], "face": "(10-11)", "cells_in_the_ending": 1, "outer_planes_before_relaxing": "Au, AuSn at 1.4 Å, Sn at 1.8 Å", "on_the_relaxed_bare_face": "each element's outermost atom lies at a depth of 0.0 Å for Sn and 0.7 Å for Au", "note": "The lattice lengths are the unstrained crystal's, and the bare levels the strained film's.", "bare_work_function_eV": 4.34}, "fit": "3 cells of AuSn(10-11) on 5 of BaHfN₂(001), with [01-1-1] along [120], in 85.0 Å² and 168 atoms; the film is strained by +0.3% and −3.1% in the plane and +2.2% along its normal", "values": {"electron_barrier_eV": 1.37, "hole_barrier_eV": 0.77, "work_of_separation_J_per_m2": 1.22, "shortest_distance_across_A": 2.02, "interface_dipole_eV": 2.55}, "standard_errors": {}, "definitions": {"electron_barrier_eV": "The substrate's conduction edge less the Fermi level.", "hole_barrier_eV": "The Fermi level less the substrate's valence edge.", "work_of_separation_J_per_m2": "The energy to part the interface into two relaxed slabs, with the film still strained.", "shortest_distance_across_A": "The shortest distance between an atom of the substrate and one of the film.", "interface_dipole_eV": "How far joining raises the film's levels against the substrate's, from where a common vacuum level puts them."}, "search": ["the learned potential PET-MAD, with D3's dispersion, relaxed 32 placings of 2 pairs of endings, and has a work of separation of 1.27 J/m² for this one, against its own bare slabs", "BaHfN₂ ends, before relaxing and in one cell of its face, in BaN, Hf at 2.2 Å, N₂ at 2.9 Å", "AuSn ends, before relaxing and in one cell of its face, in Au, AuSn at 1.4 Å, Sn at 1.8 Å"], "other_endings": ["with AuSn ending in AuSn, Sn at 0.5 Å, Au at 1.8 Å, the search's own cells rank 0.37 J/m² behind in the same DFT, and that pair was taken no further"], "bonding": "shortest distance across 2.02 Å (Au–N, the film's atom first); contacts within 1.17 times their covalent radii and 0.7 Å of both atoms' shortest: Au–N 3.5 per nm² at 2.02–2.16 Å, Sn–Ba 7.1 per nm² at 3.68–4.05 Å, Au–Ba 2.4 per nm² at 3.77–3.80 Å", "structure": {"cell_A": [[4.123, 8.246, 0.0], [-8.246, 4.123, 0.0], [0.0, 0.0, 50.4]], "symbols": "Ba N Hf N N Hf N Ba Ba N Hf N N Hf N Ba Ba N Hf N N Hf N Ba Ba N Hf N N Hf N Ba Ba N Hf N N Hf N Ba Ba N Hf N N Hf N Ba Ba N Hf N N Hf N Ba Ba N Hf N N Hf N Ba Ba N Hf N N Hf N Ba Ba N Hf N N Hf N Ba Ba N Hf N N Hf N Ba Ba N Hf N N Hf N Ba Ba N Hf N N Hf N Ba Ba N Hf N N Hf N Ba Ba N Hf N N Hf N Ba Sn Au Sn Au Sn Au Sn Au Sn Au Sn Au Sn Au Sn Au Sn Au Sn Au Sn Au Sn Au Sn Au Sn Au Sn Au Sn Au Sn Au Sn Au Sn Au Sn Au Sn Au Sn Au Sn Au Sn Au", "substrate_atoms": 120, "positions_from_the_learned_potential_A": [[-4.12, 6.18, 7.16], [-2.07, 4.12, 7.51], [-2.06, 4.12, 9.48], [-4.12, 4.12, 10.2], [-2.06, 6.18, 10.2], [-4.12, 6.18, 10.91], [-4.12, 6.18, 12.89], [-2.06, 4.12, 13.1], [-4.12, 6.18, 15.64], [-2.06, 4.12, 15.85], [-2.06, 4.12, 17.83], [-4.12, 4.12, 18.55], [-2.06, 6.18, 18.55], [-4.12, 6.18, 19.26], [-4.12, 6.18, 21.24], [-2.06, 4.12, 21.46], [-4.12, 6.18, 23.99], [-2.06, 4.12, 24.21], [-2.06, 4.13, 26.18], [-4.12, 4.15, 26.87], [-2.07, 6.19, 26.87], [-4.11, 6.21, 27.61], [-4.12, 6.17, 29.56], [-2.08, 4.09, 30.11], [-4.12, 10.3, 7.16], [-2.07, 8.24, 7.51], [-2.06, 8.24, 9.48], [-4.12, 8.24, 10.2], [-2.06, 10.3, 10.2], [-4.12, 10.31, 10.91], [-4.12, 10.31, 12.89], [-2.06, 8.25, 13.1], [-4.12, 10.31, 15.64], [-2.06, 8.25, 15.85], [-2.06, 8.25, 17.83], [-4.12, 8.25, 18.55], [-2.06, 10.31, 18.55], [-4.12, 10.31, 19.26], [-4.12, 10.31, 21.24], [-2.06, 8.25, 21.46], [-4.12, 10.31, 23.99], [-2.06, 8.25, 24.21], [-2.06, 8.25, 26.19], [-4.12, 8.25, 26.88], [-2.07, 10.32, 26.91], [-4.11, 10.3, 27.67], [-4.12, 10.29, 29.64], [-1.74, 8.28, 30.08], [0.0, 2.06, 7.16], [-6.19, 4.12, 7.51], [-6.18, 4.12, 9.48], [-4.12, 12.37, 10.2], [-6.18, 6.18, 10.2], [0.0, 2.06, 10.91], [-0.0, 2.06, 12.89], [-6.18, 4.12, 13.1], [-0.0, 2.06, 15.64], [-6.18, 4.12, 15.85], [-6.18, 4.12, 17.83], [0.0, 0.0, 18.55], [-6.18, 6.18, 18.55], [-0.0, 2.06, 19.26], [-0.0, 2.06, 21.24], [-6.18, 4.12, 21.46], [-0.0, 2.06, 23.99], [-6.18, 4.12, 24.21], [-6.19, 4.13, 26.19], [-4.12, 12.36, 26.93], [-6.19, 6.18, 26.92], [-0.02, 2.06, 27.64], [-0.13, 2.07, 29.6], [-6.06, 4.05, 30.01], [0.0, 6.18, 7.16], [2.05, 4.12, 7.51], [-6.18, 8.24, 9.48], [0.0, 4.12, 10.2], [2.06, 6.18, 10.2], [0.0, 6.18, 10.91], [0.0, 6.18, 12.89], [2.06, 4.12, 13.1], [0.0, 6.18, 15.64], [2.06, 4.12, 15.85], [2.06, 4.12, 17.83], [-0.0, 4.12, 18.55], [2.06, 6.18, 18.55], [0.0, 6.18, 19.26], [0.0, 6.18, 21.24], [2.06, 4.12, 21.46], [0.0, 6.18, 23.99], [2.06, 4.12, 24.21], [-6.18, 8.24, 26.19], [0.0, 4.11, 26.89], [2.08, 6.17, 26.9], [0.0, 6.18, 27.59], [0.03, 6.19, 29.54], [1.96, 4.27, 30.1], [0.0, 10.3, 7.16], [2.05, 8.24, 7.51], [2.06, 8.24, 9.48], [0.0, 8.24, 10.2], [-2.06, 2.06, 10.2], [0.0, 10.31, 10.91], [-4.12, 2.06, 12.89], [2.06, 8.25, 13.1], [-4.12, 2.06, 15.64], [2.06, 8.25, 15.85], [2.06, 8.25, 17.83], [-0.0, 8.25, 18.55], [-2.06, 2.06, 18.55], [-4.12, 2.06, 19.26], [-4.12, 2.06, 21.24], [2.06, 8.25, 21.46], [-4.12, 2.06, 23.99], [2.06, 8.25, 24.21], [2.07, 8.24, 26.19], [0.01, 8.25, 26.88], [-2.04, 2.06, 26.84], [-4.1, 2.08, 27.58], [-4.09, 2.1, 29.52], [1.94, 8.19, 30.09], [2.5, 7.37, 43.24], [1.4, 4.71, 42.89], [-0.79, 6.27, 42.85], [-4.46, 9.64, 41.48], [1.5, 4.76, 40.05], [-0.88, 6.26, 39.87], [-1.9, 3.62, 39.69], [1.3, 6.99, 38.27], [-1.06, 6.22, 36.93], [3.35, 7.7, 36.53], [2.43, 5.09, 36.49], [0.12, 4.44, 35.12], [3.39, 8.02, 33.61], [2.25, 5.36, 33.52], [-0.24, 6.55, 33.13], [-3.87, 10.24, 31.83], [-3.0, 3.25, 43.24], [0.03, 8.83, 42.89], [-2.17, 10.39, 42.85], [-1.71, 1.39, 41.48], [0.13, 8.88, 40.05], [-2.25, 10.38, 39.87], [-3.28, 7.74, 39.69], [-4.19, 2.86, 38.27], [-2.46, 10.28, 36.99], [-2.02, 3.51, 36.64], [1.01, 9.19, 36.39], [-1.25, 8.41, 35.09], [-2.09, 3.44, 33.73], [0.92, 9.18, 33.33], [-1.52, 10.61, 33.34], [0.01, 1.9, 31.71], [-4.37, 7.37, 43.24], [-5.47, 4.71, 42.89], [0.58, 2.14, 42.85], [-3.08, 5.52, 41.48], [-5.37, 4.76, 40.05], [0.5, 2.13, 39.87], [3.59, 7.74, 39.69], [-5.57, 6.99, 38.27], [0.34, 2.07, 36.95], [-3.45, 7.68, 36.64], [-4.35, 5.05, 36.53], [-6.68, 4.22, 35.27], [-3.65, 7.97, 33.74], [-4.4, 4.89, 33.73], [-6.71, 6.59, 33.74], [-3.98, 6.43, 31.6]], "relaxed_positions_A": [[-4.12, 6.18, 7.16], [-2.07, 4.12, 7.51], [-2.06, 4.12, 9.48], [-4.12, 4.12, 10.2], [-2.06, 6.18, 10.2], [-4.12, 6.18, 10.91], [-4.12, 6.18, 12.89], [-2.06, 4.12, 13.1], [-4.12, 6.18, 15.64], [-2.06, 4.12, 15.85], [-2.06, 4.12, 17.83], [-4.12, 4.12, 18.55], [-2.06, 6.18, 18.55], [-4.12, 6.18, 19.26], [-4.12, 6.18, 21.24], [-2.06, 4.12, 21.46], [-4.12, 6.18, 23.99], [-2.06, 4.12, 24.21], [-2.06, 4.12, 26.18], [-4.12, 4.13, 26.88], [-2.07, 6.18, 26.87], [-4.12, 6.2, 27.6], [-4.11, 6.16, 29.55], [-2.05, 4.08, 29.93], [-4.12, 10.3, 7.16], [-2.07, 8.24, 7.51], [-2.06, 8.24, 9.48], [-4.12, 8.24, 10.2], [-2.06, 10.3, 10.2], [-4.12, 10.31, 10.91], [-4.12, 10.31, 12.89], [-2.06, 8.25, 13.1], [-4.12, 10.31, 15.64], [-2.06, 8.25, 15.85], [-2.06, 8.25, 17.83], [-4.12, 8.25, 18.55], [-2.06, 10.31, 18.55], [-4.12, 10.31, 19.26], [-4.12, 10.31, 21.24], [-2.06, 8.25, 21.46], [-4.12, 10.31, 23.99], [-2.06, 8.25, 24.21], [-2.06, 8.24, 26.18], [-4.12, 8.24, 26.88], [-2.07, 10.3, 26.91], [-4.11, 10.28, 27.66], [-4.1, 10.25, 29.65], [-1.82, 8.25, 30.02], [0.0, 2.06, 7.16], [-6.19, 4.12, 7.51], [-6.18, 4.12, 9.48], [-4.12, 12.37, 10.2], [-6.18, 6.18, 10.2], [0.0, 2.06, 10.91], [0.0, 2.06, 12.89], [-6.18, 4.12, 13.1], [0.0, 2.06, 15.64], [-6.18, 4.12, 15.85], [-6.18, 4.12, 17.83], [0.0, 0.0, 18.55], [-6.18, 6.18, 18.55], [0.0, 2.06, 19.26], [0.0, 2.06, 21.24], [-6.18, 4.12, 21.46], [0.0, 2.06, 23.99], [-6.18, 4.12, 24.21], [-6.18, 4.12, 26.19], [-4.11, 12.35, 26.92], [-6.19, 6.17, 26.89], [-0.0, 2.04, 27.62], [-0.11, 2.05, 29.59], [-6.07, 4.01, 29.94], [0.0, 6.18, 7.16], [2.05, 4.12, 7.51], [-6.18, 8.24, 9.48], [0.0, 4.12, 10.2], [2.06, 6.18, 10.2], [0.0, 6.18, 10.91], [0.0, 6.18, 12.89], [2.06, 4.12, 13.1], [0.0, 6.18, 15.64], [2.06, 4.12, 15.85], [2.06, 4.12, 17.83], [0.0, 4.12, 18.55], [2.06, 6.18, 18.55], [0.0, 6.18, 19.26], [0.0, 6.18, 21.24], [2.06, 4.12, 21.46], [0.0, 6.18, 23.99], [2.06, 4.12, 24.21], [-6.19, 8.24, 26.19], [0.0, 4.1, 26.9], [2.08, 6.17, 26.91], [0.01, 6.17, 27.59], [0.03, 6.18, 29.54], [1.98, 4.25, 30.07], [0.0, 10.3, 7.16], [2.05, 8.24, 7.51], [2.06, 8.24, 9.48], [0.0, 8.24, 10.2], [-2.06, 2.06, 10.2], [0.0, 10.31, 10.91], [-4.12, 2.06, 12.89], [2.06, 8.25, 13.1], [-4.12, 2.06, 15.64], [2.06, 8.25, 15.85], [2.06, 8.25, 17.83], [0.0, 8.25, 18.55], [-2.06, 2.06, 18.55], [-4.12, 2.06, 19.26], [-4.12, 2.06, 21.24], [2.06, 8.25, 21.46], [-4.12, 2.06, 23.99], [2.06, 8.25, 24.21], [2.07, 8.23, 26.19], [0.01, 8.23, 26.86], [-2.04, 2.05, 26.85], [-4.1, 2.05, 27.57], [-4.1, 2.04, 29.51], [1.91, 8.22, 30.06], [2.48, 7.46, 43.29], [1.38, 4.8, 42.95], [-0.81, 6.36, 42.91], [-4.48, 9.73, 41.53], [1.48, 4.85, 40.11], [-0.9, 6.35, 39.93], [-1.92, 3.71, 39.74], [1.28, 7.08, 38.32], [-1.08, 6.29, 36.9], [3.31, 7.77, 36.56], [2.35, 5.14, 36.55], [0.08, 4.46, 35.09], [3.41, 8.05, 33.56], [2.35, 5.33, 33.67], [-0.09, 6.63, 33.22], [-3.92, 10.26, 31.8], [-3.02, 3.34, 43.29], [0.01, 8.92, 42.95], [-2.19, 10.48, 42.91], [-1.73, 1.48, 41.53], [0.11, 8.97, 40.11], [-2.27, 10.47, 39.93], [-3.3, 7.83, 39.74], [-4.22, 2.95, 38.32], [-2.46, 10.34, 36.98], [-2.14, 3.6, 36.49], [0.94, 9.26, 36.5], [-1.29, 8.46, 35.1], [-2.12, 3.55, 33.57], [0.97, 9.26, 33.59], [-1.52, 10.71, 33.37], [0.04, 1.87, 31.66], [-4.4, 7.46, 43.29], [-5.49, 4.8, 42.95], [0.56, 2.24, 42.91], [-3.1, 5.61, 41.53], [-5.39, 4.85, 40.11], [0.48, 2.22, 39.93], [3.57, 7.83, 39.74], [-5.59, 7.08, 38.32], [0.28, 2.18, 36.95], [-3.54, 7.75, 36.54], [-4.47, 5.13, 36.64], [-6.75, 4.3, 35.29], [-3.58, 7.93, 33.62], [-4.41, 5.02, 33.89], [-6.73, 6.64, 33.7], [-4.0, 6.23, 31.57]], "largest_force_eV_per_A": 0.077}, "notes_on_the_results": {"warnings": ["The joined cell has rearranged, moving an atom of Au in AuSn by 1.5 Å, and another search could end elsewhere.", "Alone, the slab of AuSn has rearranged, moving an atom of Sn by 2.8 Å. Its bare levels are that slab's, and the work is measured against it.", "The joined cell is the search's own, and wasn't started again from the lower bare film, so it may not be the lowest. A lower one would have a higher work, and could have another line-up and dipole.", "The comparison with measurements had each search's own bare slabs and joined cell, so it doesn't test a work that is found this way."]}, "run_times": ["structure search with the learned potential PET-MAD and D3 (168 atoms): 286 s on 16 vCPUs (AMD EPYC).", "r²SCAN+rVV10 potentials and edges of a bulk crystal in our DFT code (8 atoms): 6 s on 16 vCPUs (AMD EPYC).", "HSE06 band edges of a bulk crystal in our DFT code (8 atoms): 8 s on 16 vCPUs (Intel Xeon).", "r²SCAN+rVV10 relaxation of a slab in our DFT code, 5 runs (48 to 168 atoms): 110 to 2,672 s each on 16 vCPUs (Intel Xeon).", "r²SCAN+rVV10 single point of a slab in our DFT code, 2 runs (168 atoms): 484 to 706 s each on 60 vCPUs (Intel Xeon).", "r²SCAN+rVV10 single point of a slab in our DFT code, 3 runs (48 to 120 atoms): 72 to 502 s each on 16 vCPUs (Intel Xeon).", "r²SCAN+rVV10 relaxation of the film that starts from the table's slab in our DFT code (48 atoms): 148 s on 16 vCPUs (Intel Xeon).", "r²SCAN+rVV10 single point of the film that starts from the table's slab in our DFT code (48 atoms): 84 s on 16 vCPUs (Intel Xeon).", "HSE06 band edges of BaHfN₂, at listed points and over the zone, in our DFT code (8 atoms): 14 s on 16 vCPUs (AMD EPYC)."]}